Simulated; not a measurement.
{"formula": "CmNi2Pt3", "space_group": "P6/mmm", "property": "plasma frequency and Fermi velocity", "method": {"name": "r²SCAN", "program": "The DFT code and BoltzTraP2 26.3.1", "known_error": "In our tests on 28 metals, its plasma frequencies missed the measured ones by 13% in the median and were mostly too high, most of all in the magnets Fe and FeSn, at 1.7 and 2.6 times the measured."}, "notes": ["BoltzTraP2 interpolated the bands from 2622 irreducible k-points. The sums over the Fermi surface are at 300 K, without spin–orbit coupling. The plasma frequency is Drude's, unscreened. All electrons are taken to have one mean free path λ, which isn't calculated. Correlations that make electrons heavier are left out.", "In reality an actinide's 5f bands are much changed by spin–orbit coupling and by correlation, which are left out, so these figures are only a rough guide wherever those bands reach the Fermi level.", "These are the figures of the magnetic order that is given, and can change much with that order.", "The remaining notes are on the crystal's structure and ground state.", "Nearly all the compounds of Cm from which the hull is built are copies of like elements' compounds, so a missing competing phase is likelier than usual.", "r²SCAN can choose the wrong magnetic order in a metal."], "caution": "The crystal's structure or ground state is in some doubt; see the notes after the results.", "structure": {"cell": {"a": 5.303, "c": 4.037}, "sites": [["Cm", "1a", 0, 0, 0], ["Ni", "2c", "1/3", "2/3", 0], ["Pt", "3g", 0.5, 0, 0.5]], "relaxed_in": "r²SCAN", "starting_structure": "a guess, made by putting other elements into another crystal's structure, with its cell estimated from like compounds, by learned potentials and a fit to DFT's volumes"}, "values": {"plasma_frequency_eV": 4.59, "rms_fermi_velocity_1e5_m_per_s": 3.94, "resistivity_times_mean_free_path_1e-16_ohm_m2": 9.79, "lowest_plasma_frequency_eV": 4.26, "highest_plasma_frequency_eV": 5.19, "resistivity_times_mean_free_path_along_best_axis_1e-16_ohm_m2": 7.2, "resistivity_times_mean_free_path_along_worst_axis_1e-16_ohm_m2": 11.9, "spin_polarisation_of_current_percent": 8}, "ground_state": {"method": "r²SCAN", "program": "dft", "energy_above_hull_meV_per_atom": 9, "magnetic_order": "ferromagnetic", "kind_of_order_is_decided_in_this_method": false}, "notes_on_the_results": {"notes": ["The plasma frequency is 4.26 eV in the ab plane and 5.19 along c, with a root mean square of 4.59.", "The resistivity times λ is 11.9 × 10⁻¹⁶ Ω m² in the ab plane and 7.20 along c, with a harmonic mean of 9.79.", "The mean plasma frequency is 3.37 eV for the majority spin and 3.11 eV for the minority spin, which add in squares. In these sums the two spins have 0.46 and 0.39 states per eV and atom, with root-mean-square velocities of 3.93 and 3.95 × 10⁵ m/s. With one relaxation time, the current's spin polarisation is 8%, in favour of the majority spin.", "The remaining notes are on the crystal's structure and ground state.", "The magnetic order is undecided, since the lowest states are too close to rank with confidence."]}, "run_times": {"this_property": ["r²SCAN single point with band energies, 14 runs (6 atoms, 12×12×12 k-mesh, spin-polarised): from 20 s (bands at 84 k-points) to 82 s (bands at 525 k-points) on 16 vCPUs, summing to 9.9 min.", "BoltzTraP2, band interpolation and Boltzmann transport, 5 runs (6 atoms): from 10 s (14 bands, 180 irreducible k-points) to 84 s (15 bands, 2,622 irreducible k-points) on 4 vCPUs (AMD EPYC), summing to 2.5 min.", "Together these used 2.8 vCPU-hours."]}}